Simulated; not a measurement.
{"formula": "BaCa19", "space_group": "P4/mmm", "property": "relaxed structure and formation energy", "method": {"name": "r²SCAN", "program": "dft", "known_error": "On alloys and other crystals with few anions or none in our tests, it missed measured formation enthalpies by 0.05 eV per atom and volumes by 1.5% on average. Its competing phases and elements may have used any of our builds. Put on one zero, their energies agreed within 0.13 meV per atom in nine of ten, but about one magnetic run in fifty ended in another state."}, "notes": ["A learned potential took the relaxation's first steps, and DFT finished it. No distortion of lower symmetry was looked for, except any that an order of spins or orbitals brings, so the crystal may be unstable against one.", "The hull is built from a list of measured and predicted phases of these elements, in the same method. Most of those were relaxed by a learned potential and then loosely by DFT, which in a few left the potential's cell as it was.", "The states at the Fermi level are averaged over about 0.1 eV.", "A label such as Ca1 counts that element's sites, in the structure's order.", "The formation energy is relative to bcc Ba and fcc Ca.", "Our list of phases has no other structure of this formula, so none was compared."], "structure": {"cell": {"a": 5.615, "c": 28.013}, "sites": [["Ba", "1a", 0, 0, 0], ["Ca", "1c", 0.5, 0.5, 0], ["Ca", "2e", 0, 0.5, 0.5], ["Ca", "2g", 0, 0, 0.2052], ["Ca", "2g", 0, 0, 0.4017], ["Ca", "2h", 0.5, 0.5, 0.2058], ["Ca", "2h", 0.5, 0.5, 0.4017], ["Ca", "4i", 0, 0.5, 0.1074], ["Ca", "4i", 0, 0.5, 0.3036]], "relaxed_in": "r²SCAN", "before_relaxation": {"source": "a guess, made by putting other elements into another crystal's structure, and relaxing or resizing it with learned potentials", "space_group": "P4/mmm", "cell": {"a": 5.598, "c": 28.137}, "sites": [["Ba", "1a", 0, 0, 0], ["Ca", "1c", 0.5, 0.5, 0], ["Ca", "2e", 0, 0.5, 0.5], ["Ca", "2g", 0, 0, 0.2051], ["Ca", "2g", 0, 0, 0.4015], ["Ca", "2h", 0.5, 0.5, 0.2053], ["Ca", "2h", 0.5, 0.5, 0.4016], ["Ca", "4i", 0, 0.5, 0.1069], ["Ca", "4i", 0, 0.5, 0.3032]]}}, "values": {"formation_energy_eV_per_atom": 0.009, "energy_above_hull_meV_per_atom": 9, "cohesive_energy_eV_per_atom": 2.07, "band_gap_eV": 0.0, "states_at_fermi_level_per_eV_per_atom": 1.26, "unenhanced_sommerfeld_coefficient_mJ_per_K2_per_mol_of_atoms": 2.98, "density_g_per_cm3": 1.69, "volume_Å3_per_atom": 44.15, "magnetic_order": "none", "dimensions_of_bonding": 3, "is_polar": false, "nearest_neighbours_Å": {"Ca–Ca": 3.92, "Ba–Ca": 3.97}, "neighbours": {"Ba": "12 Ca (4 at 3.97 and 8 at 4.12 Å) [cuboctahedron]", "Ca1": "4 Ba at 3.97 Å and 8 Ca at 4.12 Å [cuboctahedron]", "Ca2, Ca3, Ca4, Ca5, Ca6 and Ca8": "12 Ca at 3.92 to 3.97 Å [cuboctahedron]", "Ca7": "10 Ca at 3.92 to 4.12 Å and 2 Ba at 4.12 Å [cuboctahedron]"}, "lowest_mixture_of_other_formulas": [{"formula": "Ca", "share_of_atoms": 0.95}, {"formula": "Ba", "share_of_atoms": 0.05}], "energy_above_that_mixture_meV_per_atom": 9}, "notes_on_the_results": {"notes": ["The relaxed crystal is itself among the listed phases, one built by analogy with a form of BaSr₁₅Ca₄.", "No moments survive from a start with parallel spins. The first, coarse run had moments, which died in the relaxation."]}, "run_times": {"relaxation_and_ground_state": ["The learned potential PET-MAD, first guess at the structure, which DFT may not use (20 atoms): 36 s on 4 vCPUs (AMD EPYC).", "r²SCAN single point, 2 runs (20 atoms): 22 s (50 k-points, light settings) and 61 s (16 k-points, spin-polarised) on 4 vCPUs (AMD EPYC).", "r²SCAN single point (20 atoms, 50 k-points, spin-polarised, light settings): 17 s on 16 vCPUs (AMD EPYC).", "r²SCAN relaxation, 3 runs (20 atoms): from 37 s (288 k-points, 2 steps) to 42 s (50 k-points, spin-polarised, 4 steps) on 16 vCPUs (AMD EPYC), summing to 1.9 min.", "r²SCAN single point with band energies (20 atoms, 50 k-points, bands at 44 k-points): 26 s on 16 vCPUs (AMD EPYC).", "Together these used 51 vCPU-minutes."]}}